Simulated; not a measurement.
{"formula": "Sc3Co2Ag", "space_group": "P4/mmm", "property": "magnetic ground state among collinear orders", "method": {"name": "r²SCAN", "program": "dft", "known_error": "On metals of V to Ni other than oxides and halides in our tests, it told rightly whether a magnet has a net moment or is an antiferromagnet in 82 of 96, made strong magnets' net moments 14% too large on average, and gave moments to 13 of 22 that have no magnetic order. Its competing phases and elements may have used one too. Put on one zero, their energies agreed within 0.13 meV per atom in nine of ten, but about one magnetic run in fifty ended in another state."}, "notes": ["The moments are spins alone, and a site's is that within a sphere whose radius is about 0.4 of its atom's shortest bond.", "A label such as Sc1 counts that element's sites, in the structure's order.", "r²SCAN can give a metal moments that are too large, or that the real one lacks, and can choose the wrong order."], "caution": "Some of these results are doubtful; see the notes after them.", "structure": {"cell": {"a": 3.175, "c": 10.149}, "sites": [["Sc", "1a", 0, 0, 0], ["Sc", "2g", 0, 0, 0.3048], ["Co", "2h", 0.5, 0.5, 0.1587], ["Ag", "1d", 0.5, 0.5, 0.5]], "relaxed_in": "r²SCAN", "starting_structure": "a guess, made by putting other elements into another crystal's structure, and relaxing or resizing it with learned potentials"}, "values": {"magnetic_order": "antiferromagnetic", "kind_of_order_is_decided_in_this_method": true, "net_moment_μB_per_formula_unit": 0.0, "site_moments_μB": {"Sc1": [0.33, -0.33], "Sc2": [0.23, -0.23], "Co": [1.3, -1.3]}, "list_of_orders": [{"order": "the ground state's order (spins opposed in none of the Co–Co pairs at 3.19 Å and all at 6.83 Å)", "energy_meV_per_magnetic_atom": -21}, {"order": "parallel spins", "energy_meV_per_magnetic_atom": 0}, {"order": "spins opposed in 1/5 of the Co–Co pairs at 3.19 Å and none at 6.83 Å", "energy_meV_per_magnetic_atom": 31}, {"order": "spins opposed in 1/5 of the Co–Co pairs at 3.19 Å and all at 6.83 Å", "energy_meV_per_magnetic_atom": 38}, {"order": "spins opposed in all of the Co–Co pairs at 3.19 Å and none at 6.83 Å", "energy_meV_per_magnetic_atom": 196}]}, "ground_state": {"method": "r²SCAN", "program": "dft", "energy_above_hull_meV_per_atom": 0}, "notes_on_the_results": {"notes": ["By their coarse meshes of k-points, the list's energies can be several meV off.", "Spins are parallel out to 6.35 Å, and opposed in all of the Co–Co pairs at 6.93 Å and in none at 7.10 Å. The spins form (001) layers 3.2 to 6.9 Å apart, two up and two down.", "This is the lowest state found from 14 collinear starts. The list's distances and energies, per Co, are from rougher runs with fewer k-points, on the structure relaxed from parallel spins. With the two compared states relaxed and with the full k-points, this state lies 24 meV per Co below parallel spins. The list leaves out further states, from +48 up."]}}